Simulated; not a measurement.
{"formula": "K2ThF7", "space_group": "C2/c", "property": "orbital make-up of the electronic states", "method": {"name": "r²SCAN, with Löwdin's projections of the states", "program": "our DFT code", "known_error": "In our tests on 61 crystals, our DFT code and VASP agreed within 0.05 eV on a centre and 1 point on a share nine times in ten, but another choice of orbitals often changes a share by 10 to 60% of itself, and typically moves a centre by 0.1 eV, or by 0.3 for an early metal's d and 0.7 for a metal's p."}, "notes": ["Our DFT code projects the states on free atoms' orbitals, made orthogonal by Löwdin's method, and our own script averages over energy, so counts and shares are approximate.", "A shell's centre is the mean energy of the middle 80% of its filled states, over all its element's atoms, and its marks are the means around their 10% and 90% points. Its count includes its share of the bonds, so a formally empty shell has one too.", "What a shell has below the lowest energy that is counted, as in the 2s bands of N, O and F, is left out, so its count can be short.", "Energies are from the valence-band top, and states are counted down to −12 eV, or −17 for K 3p. A shell may have gaps between its marks, so its centre is a mean and needn't be a level. Weight in a distant band can pull a mark far out, and the centre too.", "The shares of the highest filled and the lowest empty state are means over any states that are degenerate with them. Those within 0.3 eV can differ, since a flatter band nearby can outweigh that state.", "In reality the 5f states of Th are much changed by spin–orbit coupling and by correlation, which are left out, so their figures are only a rough guide.", "The rest of the states lies in shells that aren't named, such as most elements' outer s, or in no orbital, as between the atoms. Most metals' empty p shells aren't projected on, so their neighbours' counts and shares take in part of that weight.", "The d shell of Th is wide enough to take in part of the neighbours' states, so its weight in the filled states can be too high.", "The f shell of Th is empty in the free atom, so its count is mixed in from other states, and its weight in the filled states depends much on the projection.", "These states are calculated without spin–orbit coupling, which would split Th 5f and Th 6d.", "The remaining notes are on the crystal's structure and ground state.", "Where the moments lie on non-metals, the gap in r²SCAN can be far narrower than a hybrid functional's.", "With spin–orbit coupling a gap in r²SCAN is usually too narrow, so it needn't be nearer the real one than the gap without.", "r²SCAN can choose the wrong magnetic order, or give one to a crystal that really has none."], "caution": "The crystal's structure or ground state is in some doubt; see the notes after the results.", "structure": {"cell": {"a": 14.006, "b": 6.775, "c": 8.153, "beta": 126.89}, "sites": [["K", "8f", 0.1637, 0.0233, 0.2282], ["Th", "4e", 0, 0.5098, 0.25], ["F", "4e", 0, 0.8427, 0.25], ["F", "8f", 0.0952, 0.3922, 0.1033], ["F", "8f", 0.1214, 0.264, 0.4535], ["F", "8f", 0.2097, 0.3581, 0.8994]], "relaxed_in": "r²SCAN", "starting_structure": "a guess, made by putting other elements into another crystal's structure, and relaxing or resizing it with learned potentials"}, "values": {"filled_shells": {"K 3p": {"electrons_per_atom": 6.0, "centre_eV": -9.11, "lower_mark_eV": -9.2, "upper_mark_eV": -9.0}, "Th 6d": {"electrons_per_atom": 1.1, "centre_eV": -2.3, "lower_mark_eV": -3.0, "upper_mark_eV": -1.1}, "Th 5f": {"electrons_per_atom": 0.5, "centre_eV": -1.36, "lower_mark_eV": -2.4, "upper_mark_eV": -0.4}, "F 2p": {"electrons_per_atom": 5.5, "centre_eV": -1.35, "lower_mark_eV": -2.8, "upper_mark_eV": -0.3}}, "shares_within_0.3_eV_of_the_valence_band_top_percent": {"F 2p": 93, "Th 5f": 1, "the rest": 5}, "shares_within_0.3_eV_of_the_conduction_band_bottom_percent": {"F 2p": 96, "Th 6d": 1, "Th 5f": 1, "the rest": 2}, "shares_of_the_highest_filled_state_percent": {"F 2p": 91, "Th 5f": 2, "the rest": 8}, "shares_of_the_lowest_empty_state_percent": {"F 2p": 94, "Th 6d": 3, "Th 5f": 1, "the rest": 3}, "other_spins_edge_below_the_valence_band_top_eV": 0.0, "other_spins_edge_above_the_conduction_band_bottom_eV": 5.95, "top_and_bottom_have_opposite_spins": false}, "ground_state": {"method": "r²SCAN", "program": "our DFT code", "energy_above_hull_meV_per_atom": 28, "magnetic_order": "ferromagnetic", "kind_of_order_is_decided_in_this_method": false}, "notes_on_the_results": {"notes": ["The highest energy at which K 3p holds most of the states is −8.99 eV, and the next band begins 4.30 eV above that.", "The remaining notes are on the crystal's structure and ground state.", "The magnetic order is undecided, since the lowest states are too close to rank with confidence.", "The gap depends on the order: in r²SCAN and on the same k-points, another state, with opposed spins and no net moment, has a gap that is 0.09 eV wider."]}, "run_times": {"this_property": ["Our DFT code, r²SCAN single point with density of states (20 atoms, 5×5×5 k-mesh, 11×11×11 k-mesh for the density of states, spin-polarised): 3.6 min on 16 vCPUs (Intel Xeon)."]}}